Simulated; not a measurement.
{"formula": "RbCmW2O8", "space_group": "C2/c", "property": "magnetic ground state among collinear orders", "method": {"name": "r²SCAN", "program": "dft", "known_error": "On compounds of Ce, Yb and the actinides in our tests, it told rightly whether a magnet has a net moment or is an antiferromagnet in 29 of 41, and gave moments to 30 of 43 that have no magnetic order."}, "notes": ["The moments are spins alone, and a site's is that within a sphere whose radius is about 0.4 of its atom's shortest bond.", "The values with spin–orbit coupling rest on a further run, with no atom moved and the spins started along c. All the others leave it out.", "Nearly all the compounds of Cm from which the hull is built are copies of like elements' compounds, so a missing competing phase is likelier than usual.", "In a wide-gap oxide of Ti, V, Nb, Ta, Mo or W, the gap in r²SCAN is typically 0 to 15% below the measured edge of absorption, by our tests.", "With spin–orbit coupling a gap in r²SCAN is usually too narrow, so it needn't be nearer the real one than the gap without."], "caution": "Some of these results are doubtful; see the notes after them.", "structure": {"cell": {"a": 10.807, "b": 10.636, "c": 7.65, "beta": 130.58}, "sites": [["Rb", "4e", 0, 0.1979, 0.25], ["Cm", "4e", 0, 0.7733, 0.25], ["W", "8f", 0.1929, 0.4992, 0.732], ["O", "8f", 0.0241, 0.3941, 0.9742], ["O", "8f", 0.1319, 0.0772, 0.6933], ["O", "8f", 0.1873, 0.4303, 0.4373], ["O", "8f", 0.2298, 0.1563, 0.1352]], "relaxed_in": "r²SCAN", "starting_structure": "a guess, made by putting other elements into another crystal's structure, with its cell estimated from like compounds, by learned potentials and a fit to DFT's volumes"}, "values": {"magnetic_order": "antiferromagnetic", "kind_of_order_is_decided_in_this_method": true, "net_moment_μB_per_formula_unit": 0.0, "site_moments_μB": {"Cm": [6.43, -6.43]}, "with_spin_orbit": {"sizes_of_spin_moments_μB": {"Cm": 6.24}}, "without_it_on_the_same_k_points": {"sizes_of_spin_moments_μB": {"Cm": 6.43}}, "list_of_orders": [{"order": "spins opposed in all of the Cm–Cm pairs at 4.15 Å and none at 6.16 Å", "energy_meV_per_magnetic_atom": -2.1}, {"order": "spins opposed in all of the Cm–Cm pairs at 4.15 Å and half at 6.16 Å", "energy_meV_per_magnetic_atom": -2.0}, {"order": "the ground state's order (spins opposed in all of the Cm–Cm pairs at 4.15 Å and all at 6.16 Å)", "energy_meV_per_magnetic_atom": -1.9}, {"order": "spins opposed in half of the Cm–Cm pairs at 4.15 Å and all at 6.16 Å", "energy_meV_per_magnetic_atom": -1.1}, {"order": "parallel spins", "energy_meV_per_magnetic_atom": 0}]}, "ground_state": {"method": "r²SCAN", "program": "dft", "energy_above_hull_meV_per_atom": 0}, "notes_on_the_results": {"notes": ["By their coarse meshes of k-points, the list's energies can be several meV off.", "Spins are opposed in all of the Cm–Cm pairs at 4.15 Å. The spins form alternating (110) layers, 3.0 to 3.6 Å apart.", "This is the lowest state found from nine collinear starts. The list's distances and energies, per Cm, are from rougher runs with fewer k-points, on the structure relaxed from parallel spins. With the full k-points, and relaxed only where that promised a gain, this state lies 1.9 meV per Cm below parallel spins. Relaxing this order promised next to no gain, so its structure is the one to which the parallel start relaxed. The order that is lowest in the list has no final run to set against this one, so the pattern of the opposed spins is in doubt. The list leaves out further states, from −1.1 up."]}}